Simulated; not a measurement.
{"series": "Clusters of 5 atoms on bare InP(110)", "what_changes": "the metal", "about": "These values are gathered from the members' own records, and the series may have further members that aren't given here. A pair of members is compared in the methods that have both. The methods disagree on it if two put it in opposite orders, each by more than any stated margin, and it's otherwise too close to tell if one is within that margin. Signs are counted likewise. A percentage is null where the mean size is within the margin. Agreement between methods doesn't show that they're right.", "quantities": [{"quantity": "heaped less flat, for the whole cluster (positive if flat is lower), in eV", "methods_and_checks": ["Slab DFT in our DFT code, on the lowest flat and heaped clusters that a search with learned potentials and DFT found. Each semilocal method relaxed those, and any hybrid's or VASP's values are single points. A positive binding is a gain. One that breaks or much stretches a bond of the slab counts as reacted, and is used only where no other was found, or where most clusters react. A cluster is heaped if an atom sits on top of others, or stands over 1.2 Å above one and clearly further from the slab, so an upright one counts. Any other is called flat, and can be tilted, puckered or even three-dimensional. Either may be a saddle. This method missed our own marks against measurements. In r²SCAN+rVV10, dimers' binding on metals had a median error of 47% (0.09 eV; always guessing the measured median gives 34%), too strong in 6 of 14, with the right sign in 10 of 11 changes over 0.1 eV. Lone atoms' binding, nearly all on metals, had a median error of 26% (0.53 eV; always guessing the measured median gives 15%), too strong in 21 of 26, with the right sign in 48 of 62 changes over 0.1 eV. Whether the flat cluster of six is the lower gave the observed wetting in 50 of 59 pairs, and wrongly said 'wets' in 9 and 'does not wet' in 0, while guessing that metals alone are wetted gets 50. No nitride, silica or passivated face was among these. The search can miss a form's lowest cluster, and the slab, its mesh or a sheet's cell can be too small. A search of twice the effort from another seed, on 25 random pairs whose surface mostly stays intact, ended over 0.1 eV lower for 8 of 129 structures and as much higher for 1 (by at most 1.2 eV, or 11% of that one's binding against free atoms). It found 6 forms that the first hadn't, and missed 3. With a denser mesh (and a metal one layer thicker) or a wider sheet, the binding per atom of 12 clusters of four against free atoms moved by at most 0.09 eV (2%). Heaped less flat moved by at most 0.11 eV (10% of its mean size), but for one case whose new search missed the lowest heap, by 2.0 eV."], "members": [{"member": "Ag", "note": "Its flat form's atoms differ in height by 1.3 Å, so that form isn't a level layer. Its own record lists doubts.", "r²SCAN+rVV10": 0.44, "PBEsol": 0.3, "rev-vdW-DF2": 0.38}, {"member": "Al", "note": "Its flat form's atoms differ in height by 1.3 Å, so that form isn't a level layer. Its own record lists doubts.", "r²SCAN+rVV10": 0.42, "PBEsol": 0.21, "rev-vdW-DF2": 0.2}, {"member": "Au", "note": "Its flat form's atoms differ in height by 1.1 Å, so that form isn't a level layer. A reacted structure lies 0.4 eV lower in r²SCAN+rVV10. Its own record lists doubts.", "r²SCAN+rVV10": 0.74, "PBEsol": 0.67, "rev-vdW-DF2": 0.61}, {"member": "Bi", "note": "Its own record lists doubts.", "r²SCAN+rVV10": 0.01, "PBEsol": 0.01, "rev-vdW-DF2": 0.08}, {"member": "Cu", "note": "Its heaped form reaches 2.6 Å deeper than the flat one, into the surface or a hollow of it, and so isn't a mound on top. A reacted structure lies 1.8 eV lower in r²SCAN+rVV10. Its own record lists doubts.", "r²SCAN+rVV10": -0.27, "PBEsol": -0.42, "rev-vdW-DF2": -0.26}, {"member": "In", "note": "Its flat form's atoms differ in height by 1.5 Å, so that form isn't a level layer.", "r²SCAN+rVV10": 0.62, "PBEsol": 0.54, "rev-vdW-DF2": 0.51}, {"member": "Mg", "note": "Its flat form's atoms differ in height by 2.0 Å, so that form isn't a level layer. Its own record lists doubts.", "r²SCAN+rVV10": 0.86, "PBEsol": 0.77, "rev-vdW-DF2": 0.7}, {"member": "Sb", "note": "Its flat form's atoms differ in height by 1.1 Å, so that form isn't a level layer.", "r²SCAN+rVV10": 0.05, "PBEsol": -0.05, "rev-vdW-DF2": -0.11}, {"member": "Zn", "note": "Its flat form's atoms differ in height by 2.0 Å, so that form isn't a level layer. Its own record lists doubts.", "r²SCAN+rVV10": 0.41, "PBEsol": 0.4, "rev-vdW-DF2": 0.2}], "agreement": {"margin": 0.05, "all methods": {"on_each_member's_sign": {"agree": 7, "disagree": 0, "too_close_to_tell": 2}, "on_each_pair's_order": {"agree": 32, "disagree": 1, "too_close_to_tell": 3}}, "PBEsol against r²SCAN+rVV10": {"on_each_member's_sign": {"agree": 7, "disagree": 0, "too_close_to_tell": 2}, "on_each_pair's_order": {"agree": 32, "disagree": 0, "too_close_to_tell": 4}, "mean_difference": -0.0944, "mean_absolute_difference_as_percent_of_the_mean_size": 22.3, "mean_absolute_difference_in_changes_between_members_as_percent_of_their_mean_size": 18.0}, "rev-vdW-DF2 against r²SCAN+rVV10": {"on_each_member's_sign": {"agree": 7, "disagree": 0, "too_close_to_tell": 2}, "on_each_pair's_order": {"agree": 32, "disagree": 0, "too_close_to_tell": 4}, "mean_difference": -0.108, "mean_absolute_difference_as_percent_of_the_mean_size": 29.6, "mean_absolute_difference_in_changes_between_members_as_percent_of_their_mean_size": 26.3}}}, {"quantity": "binding per atom, against lone adatoms, in eV", "methods_and_checks": ["Slab DFT in our DFT code, on the lowest flat and heaped clusters that a search with learned potentials and DFT found. Each semilocal method relaxed those, and any hybrid's or VASP's values are single points. A positive binding is a gain. One that breaks or much stretches a bond of the slab counts as reacted, and is used only where no other was found, or where most clusters react. A cluster is heaped if an atom sits on top of others, or stands over 1.2 Å above one and clearly further from the slab, so an upright one counts. Any other is called flat, and can be tilted, puckered or even three-dimensional. Either may be a saddle. This method missed our own marks against measurements. In r²SCAN+rVV10, dimers' binding on metals had a median error of 47% (0.09 eV; always guessing the measured median gives 34%), too strong in 6 of 14, with the right sign in 10 of 11 changes over 0.1 eV. Lone atoms' binding, nearly all on metals, had a median error of 26% (0.53 eV; always guessing the measured median gives 15%), too strong in 21 of 26, with the right sign in 48 of 62 changes over 0.1 eV. Whether the flat cluster of six is the lower gave the observed wetting in 50 of 59 pairs, and wrongly said 'wets' in 9 and 'does not wet' in 0, while guessing that metals alone are wetted gets 50. No nitride, silica or passivated face was among these. The search can miss a form's lowest cluster, and the slab, its mesh or a sheet's cell can be too small. A search of twice the effort from another seed, on 25 random pairs whose surface mostly stays intact, ended over 0.1 eV lower for 8 of 129 structures and as much higher for 1 (by at most 1.2 eV, or 11% of that one's binding against free atoms). It found 6 forms that the first hadn't, and missed 3. With a denser mesh (and a metal one layer thicker) or a wider sheet, the binding per atom of 12 clusters of four against free atoms moved by at most 0.09 eV (2%). Heaped less flat moved by at most 0.11 eV (10% of its mean size), but for one case whose new search missed the lowest heap, by 2.0 eV."], "members": [{"member": "Ag", "note": "Its flat form's atoms differ in height by 1.3 Å, so that form isn't a level layer. Its own record lists doubts.", "r²SCAN+rVV10": 0.48, "PBEsol": 0.46, "rev-vdW-DF2": 0.45}, {"member": "Al", "note": "Its flat form's atoms differ in height by 1.3 Å, so that form isn't a level layer. Its own record lists doubts.", "r²SCAN+rVV10": 0.51, "PBEsol": 0.44, "rev-vdW-DF2": 0.41}, {"member": "Au", "note": "Its flat form's atoms differ in height by 1.1 Å, so that form isn't a level layer. A reacted structure lies 0.4 eV lower in r²SCAN+rVV10. Its own record lists doubts.", "r²SCAN+rVV10": 0.59, "PBEsol": 0.58, "rev-vdW-DF2": 0.52}, {"member": "Bi", "note": "Its own record lists doubts.", "r²SCAN+rVV10": 0.67, "PBEsol": 0.69, "rev-vdW-DF2": 0.66}, {"member": "Cu", "note": "In r²SCAN+rVV10 the lone adatom has sunk into the surface, while 4 of the 5 atoms of the cluster that the energies use lie over 1.5 Å higher. So its bindings against lone adatoms include the cost of bringing those up, and don't say how atoms bind when they meet on top of the surface. Its heaped form reaches 2.6 Å deeper than the flat one, into the surface or a hollow of it, and so isn't a mound on top. A reacted structure lies 1.8 eV lower in r²SCAN+rVV10. Its own record lists doubts.", "r²SCAN+rVV10": 0.5, "PBEsol": 0.46, "rev-vdW-DF2": 0.54}, {"member": "In", "note": "Its flat form's atoms differ in height by 1.5 Å, so that form isn't a level layer.", "r²SCAN+rVV10": 0.35, "PBEsol": 0.35, "rev-vdW-DF2": 0.28}, {"member": "Mg", "note": "Its flat form's atoms differ in height by 2.0 Å, so that form isn't a level layer. Its own record lists doubts.", "r²SCAN+rVV10": -0.04, "PBEsol": -0.04, "rev-vdW-DF2": -0.09}, {"member": "Sb", "note": "Its flat form's atoms differ in height by 1.1 Å, so that form isn't a level layer.", "r²SCAN+rVV10": 0.75, "PBEsol": 0.77, "rev-vdW-DF2": 0.71}, {"member": "Zn", "note": "Its flat form's atoms differ in height by 2.0 Å, so that form isn't a level layer. Its own record lists doubts.", "r²SCAN+rVV10": 0.05, "PBEsol": 0.06, "rev-vdW-DF2": -0.02}], "agreement": {"margin": 0.04, "all methods": {"on_each_member's_sign": {"agree": 7, "disagree": 0, "too_close_to_tell": 2}, "on_each_pair's_order": {"agree": 32, "disagree": 0, "too_close_to_tell": 4}}, "PBEsol against r²SCAN+rVV10": {"on_each_member's_sign": {"agree": 8, "disagree": 0, "too_close_to_tell": 1}, "on_each_pair's_order": {"agree": 33, "disagree": 0, "too_close_to_tell": 3}, "mean_difference": -0.01, "mean_absolute_difference_as_percent_of_the_mean_size": 4.8, "mean_absolute_difference_in_changes_between_members_as_percent_of_their_mean_size": 11.0}, "rev-vdW-DF2 against r²SCAN+rVV10": {"on_each_member's_sign": {"agree": 7, "disagree": 0, "too_close_to_tell": 2}, "on_each_pair's_order": {"agree": 32, "disagree": 0, "too_close_to_tell": 4}, "mean_difference": -0.0444, "mean_absolute_difference_as_percent_of_the_mean_size": 12.2, "mean_absolute_difference_in_changes_between_members_as_percent_of_their_mean_size": 15.4}}}, {"quantity": "energy per atom over the bulk metal, in eV", "methods_and_checks": ["Slab DFT in our DFT code, on the lowest flat and heaped clusters that a search with learned potentials and DFT found. Each semilocal method relaxed those, and any hybrid's or VASP's values are single points. A positive binding is a gain. One that breaks or much stretches a bond of the slab counts as reacted, and is used only where no other was found, or where most clusters react. A cluster is heaped if an atom sits on top of others, or stands over 1.2 Å above one and clearly further from the slab, so an upright one counts. Any other is called flat, and can be tilted, puckered or even three-dimensional. Either may be a saddle. This method missed our own marks against measurements. In r²SCAN+rVV10, dimers' binding on metals had a median error of 47% (0.09 eV; always guessing the measured median gives 34%), too strong in 6 of 14, with the right sign in 10 of 11 changes over 0.1 eV. Lone atoms' binding, nearly all on metals, had a median error of 26% (0.53 eV; always guessing the measured median gives 15%), too strong in 21 of 26, with the right sign in 48 of 62 changes over 0.1 eV. Whether the flat cluster of six is the lower gave the observed wetting in 50 of 59 pairs, and wrongly said 'wets' in 9 and 'does not wet' in 0, while guessing that metals alone are wetted gets 50. No nitride, silica or passivated face was among these. The search can miss a form's lowest cluster, and the slab, its mesh or a sheet's cell can be too small. A search of twice the effort from another seed, on 25 random pairs whose surface mostly stays intact, ended over 0.1 eV lower for 8 of 129 structures and as much higher for 1 (by at most 1.2 eV, or 11% of that one's binding against free atoms). It found 6 forms that the first hadn't, and missed 3. With a denser mesh (and a metal one layer thicker) or a wider sheet, the binding per atom of 12 clusters of four against free atoms moved by at most 0.09 eV (2%). Heaped less flat moved by at most 0.11 eV (10% of its mean size), but for one case whose new search missed the lowest heap, by 2.0 eV."], "members": [{"member": "Ag", "note": "Its flat form's atoms differ in height by 1.3 Å, so that form isn't a level layer. Its own record lists doubts.", "r²SCAN+rVV10": 0.73, "PBEsol": 0.68, "rev-vdW-DF2": 0.61}, {"member": "Al", "note": "Its flat form's atoms differ in height by 1.3 Å, so that form isn't a level layer. Its own record lists doubts.", "r²SCAN+rVV10": 0.65, "PBEsol": 0.68, "rev-vdW-DF2": 0.49}, {"member": "Au", "note": "Its flat form's atoms differ in height by 1.1 Å, so that form isn't a level layer. A reacted structure lies 0.4 eV lower in r²SCAN+rVV10. Its own record lists doubts.", "r²SCAN+rVV10": 0.61, "PBEsol": 0.55, "rev-vdW-DF2": 0.48}, {"member": "Cu", "note": "Its heaped form reaches 2.6 Å deeper than the flat one, into the surface or a hollow of it, and so isn't a mound on top. A reacted structure lies 1.8 eV lower in r²SCAN+rVV10. Its own record lists doubts.", "r²SCAN+rVV10": 0.88, "PBEsol": 0.81, "rev-vdW-DF2": 0.75}, {"member": "Mg", "note": "Its flat form's atoms differ in height by 2.0 Å, so that form isn't a level layer. Its own record lists doubts.", "r²SCAN+rVV10": 0.04, "PBEsol": 0.07, "rev-vdW-DF2": -0.03}, {"member": "Zn", "note": "Its flat form's atoms differ in height by 2.0 Å, so that form isn't a level layer. Its own record lists doubts.", "r²SCAN+rVV10": 0.53, "PBEsol": 0.52, "rev-vdW-DF2": 0.38}], "agreement": {"margin": 0.04, "all methods": {"on_each_member's_sign": {"agree": 5, "disagree": 0, "too_close_to_tell": 1}, "on_each_pair's_order": {"agree": 12, "disagree": 0, "too_close_to_tell": 3}}, "PBEsol against r²SCAN+rVV10": {"on_each_member's_sign": {"agree": 5, "disagree": 0, "too_close_to_tell": 1}, "on_each_pair's_order": {"agree": 12, "disagree": 0, "too_close_to_tell": 3}, "mean_difference": -0.0217, "mean_absolute_difference_as_percent_of_the_mean_size": 7.3, "mean_absolute_difference_in_changes_between_members_as_percent_of_their_mean_size": 16.7}, "rev-vdW-DF2 against r²SCAN+rVV10": {"on_each_member's_sign": {"agree": 5, "disagree": 0, "too_close_to_tell": 1}, "on_each_pair's_order": {"agree": 14, "disagree": 0, "too_close_to_tell": 1}, "mean_difference": -0.127, "mean_absolute_difference_as_percent_of_the_mean_size": 22.1, "mean_absolute_difference_in_changes_between_members_as_percent_of_their_mean_size": 11.2}}}]}